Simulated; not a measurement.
{"formula": "Ba2SnTe2Se2", "space_group": "P2_1/m", "property": "band gap", "method": {"name": "HSE06, without phonons or spin–orbit coupling, but for the values that name the coupling", "program": "dft", "known_error": "In our tests on 150 semiconductors to which it gave 1 to 4 eV, HSE06 missed the measured gap by 0.3 eV on average, and was up to about 1 eV too narrow in ionic ones."}, "notes": ["The change that spin–orbit coupling makes to the gap is from HSE06 made self-consistent with it.", "In our tests on 16 gaps under 4 eV, HSE06 with the coupling was 0.2 eV narrower than measured on average, and it can be 1 eV narrower in an ionic crystal.", "Coordinates of k are in the reciprocal axes of the conventional cell."], "structure": {"cell": {"a": 7.681, "b": 7.309, "c": 9.209, "beta": 107.44}, "sites": [["Ba", "2e", 0.2125, 0.25, 0.0498], ["Ba", "2e", 0.226, 0.25, 0.5604], ["Sn", "2e", 0.7702, 0.25, 0.6898], ["Te", "2e", 0.5894, 0.25, 0.3868], ["Te", "2e", 0.6021, 0.25, 0.9112], ["Se", "4f", 0.0012, 0.0105, 0.2528]], "relaxed_in": "r²SCAN+rVV10", "starting_structure": "a guess, made by putting other elements into another crystal's structure, and relaxing or resizing it with learned potentials"}, "values": {"band_gap_eV": 1.43, "gap_type": "indirect", "valence_top_at": "Γ", "conduction_bottom_at": "zone-boundary point k = (0.5, 0, 0)", "least_direct_gap_eV": 1.59, "least_direct_gap_at": "Γ", "band_gap_with_spin_orbit_eV": 1.31, "least_direct_gap_with_spin_orbit_eV": 1.47}, "ground_state": {"method": "r²SCAN+rVV10", "program": "dft", "energy_above_hull_meV_per_atom": 0, "band_gap_eV": 1.03, "band_gap_with_spin_orbit_eV": 0.93, "magnetic_order": "none"}, "run_times": {"this_property": ["HSE06 single point with band energies (14 atoms, 36 k-points, bands at 4 k-points): 43 s on 32 vCPUs (AMD EPYC).", "HSE06 single point with band energies (14 atoms, 12 k-points, bands at 1 k-point): 32 s on 16 vCPUs (AMD EPYC).", "HSE06+SOC single point with band energies (14 atoms, 12 k-points, bands at 1 k-point): 2.4 min on 32 vCPUs (AMD EPYC).", "Together these used 1.8 vCPU-hours."]}}